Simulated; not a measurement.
{"formula": "InCr3S5", "space_group": "C2/m", "property": "Bader charges", "method": {"name": "r²SCAN, with Bader's analysis of the density", "program": "our DFT code", "known_error": "In our tests on over 100 crystals, our DFT code's and VASP's mean charges of an element differed by 0.01 e in the median, and by about 0.3 e at most, in perchlorates, where our DFT code's match a calculation with all the electrons."}, "notes": ["Sites are numbered by element in the order of the structure's list, and are given only where an element's atoms differ by 0.05 e or more.", "A Bader charge is not an oxidation state: in a salt it's usually smaller, and in an alloy it also counts how the atoms share the space.", "Our own script averages the atoms' charges, and gives any maximum of the density on a bond between two like atoms of a non-metal or metalloid to those atoms.", "The remaining notes are on the crystal's structure and ground state.", "r²SCAN can choose the wrong magnetic order, or give one to a crystal that really has none."], "caution": "The crystal's structure or ground state is in some doubt; see the notes after the results.", "structure": {"cell": {"a": 19.38, "b": 3.485, "c": 12.017, "beta": 121.88}, "sites": [["In", "4i", 0.2283, 0, 0.3116], ["Cr", "2a", 0, 0, 0], ["Cr", "2c", 0, 0, 0.5], ["Cr", "4i", 0.3362, 0, 0.1127], ["Cr", "4i", 0.4869, 0, 0.728], ["S", "4i", 0.0768, 0, 0.8939], ["S", "4i", 0.0899, 0, 0.4158], ["S", "4i", 0.2456, 0, 0.8821], ["S", "4i", 0.4195, 0, 0.8466], ["S", "4i", 0.4219, 0, 0.3503]], "relaxed_in": "r²SCAN", "starting_structure": "a guess, made by putting other elements into another crystal's structure, and relaxing or resizing it with learned potentials"}, "values": {"mean_charges_e": {"In": 0.74, "Cr": 1.39, "S": -0.98}, "charges_of_unlike_sites_e": {"S1": -1.04, "S2": -0.94, "S3": -0.93, "S4": -1.01, "S5": -0.99}, "mean_basin_volumes_Å3": {"In": 28.7, "Cr": 9.5, "S": 23.0}}, "ground_state": {"method": "r²SCAN", "program": "our DFT code", "energy_above_hull_meV_per_atom": 2, "magnetic_order": "antiferromagnetic"}, "notes_on_the_results": {"notes": ["The remaining notes are on the crystal's structure and ground state.", "In its magnetic order, a distortion shifts atoms by up to 0.04 Å, which is averaged out in the structure that is given.", "Without a U, the gap in r²SCAN of a compound with moments on an open d shell can be several times too narrow."]}, "run_times": {"this_property": ["Our DFT code, r²SCAN single point with Bader charges (36 atoms, 90 k-points, spin-polarised): 4.7 min on 16 vCPUs (AMD EPYC)."]}}